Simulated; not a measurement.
{"series": "Local modes of v_O–H_i in orthorhombic Si₂N₂O, by charge", "what_changes": "the charge", "about": "These values are gathered from the members' own records, and the series may have further members that aren't given here. A pair of members is compared in the methods that have both. The methods disagree on it if two put it in opposite orders, each by more than any stated margin, and it's otherwise too close to tell if one is within that margin. Signs are counted likewise. A percentage is null where the mean size is within the margin. Agreement between methods doesn't show that they're right.", "quantities": [{"quantity": "the harmonic wavenumber of the highest local vibrational mode of the defect's light atoms and their neighbours, in cm⁻¹", "methods_and_checks": ["Plane-wave PAW DFT in VASP, by finite displacements, in cells of 64 to 224 sites. Each method relaxes the defect itself, on one fixed lattice. A mode counts as local only outside the host's phonon bands, so a defect with none may still vibrate faster than one whose mode lies in a gap between them. Another method's value is for the mode that is highest in r²SCAN, though it may not be that method's own highest. It's r²SCAN's value times their ratio, which may be from a smaller cell or fewer k-points. A small v is a vacancy. For modes of H, r²SCAN passed a check against 43 measured lines, mostly stretches, in Si, Ge, III–V and II–VI compounds and oxides. Taking the anharmonic fundamental where one is given, it was 3.3% off on average and 12% at worst, and its changes between defects in one host were 15% off, with the right sign in all 61 that were over 3%. Ten of those stretches have only a harmonic value, which was 5% too high on average. With the same anharmonic shifts, HSE06 was about 4% off (mostly too high), PBEsol 6% (mostly too low) and RPBE 3%."], "members": [{"member": "-2", "note": "In r²SCAN it lies 51% above the host's phonon bands. The light atom with the largest share is H (98%), which is nearest to Si at 1.56 Å.", "r²SCAN": 1823.0, "HSE06": 1831.0, "PBEsol": 1723.0, "RPBE": 1824.0}, {"member": "-1", "note": "In r²SCAN it lies 54% above the host's phonon bands. The light atom with the largest share is H (97%), which is nearest to Si at 1.55 Å.", "r²SCAN": 1863.0, "HSE06": 1875.0, "PBEsol": 1778.0, "RPBE": 1875.0}, {"member": "+1", "note": "In r²SCAN it lies 28% above the host's phonon bands. The light atom with the largest share is H (92%), which is nearest to Si at 1.70 Å and Si at 1.71 Å. The H is substitutional.", "r²SCAN": 1542.0, "HSE06": 1537.0, "PBEsol": 1590.0, "RPBE": 1591.0}], "agreement": {"margin": 10.0, "all methods": {"on_each_member's_sign": {"agree": 3, "disagree": 0}, "on_each_pair's_order": {"agree": 3, "disagree": 0}}, "HSE06 against r²SCAN": {"on_each_member's_sign": {"agree": 3, "disagree": 0}, "on_each_pair's_order": {"agree": 3, "disagree": 0}, "mean_difference": 5.0, "mean_absolute_difference_as_percent_of_the_mean_size": 0.5, "mean_absolute_difference_in_changes_between_members_as_percent_of_their_mean_size": 5.3}, "PBEsol against r²SCAN": {"on_each_member's_sign": {"agree": 3, "disagree": 0}, "on_each_pair's_order": {"agree": 3, "disagree": 0}, "mean_difference": -45.7, "mean_absolute_difference_as_percent_of_the_mean_size": 4.5, "mean_absolute_difference_in_changes_between_members_as_percent_of_their_mean_size": 46.1}, "RPBE against r²SCAN": {"on_each_member's_sign": {"agree": 3, "disagree": 0}, "on_each_pair's_order": {"agree": 3, "disagree": 0}, "mean_difference": 20.7, "mean_absolute_difference_as_percent_of_the_mean_size": 1.2, "mean_absolute_difference_in_changes_between_members_as_percent_of_their_mean_size": 15.0}}}]}